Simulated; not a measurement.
{"reaction": "Mo(N(CH3)2)4 + Al(CH3)3 → Mo(N(CH3)2)3(CH3) + Al(N(CH3)2)(CH3)2", "what": "Exchange of ligands in the gas: N(CH3)2 on Mo changes places with CH3 on the Al of Al(CH3)3.", "about": "One reaction of two uncharged molecules in the gas. The first is a precursor for atomic layer or chemical vapour deposition, a fragment of one or the product of its earlier exchanges, and the other a co-reactant, etchant, by-product or radical that it may meet. Such reactions run where doses overlap, and are only analogues of those on a surface. The reaction was listed by rule, so the same pair may react faster in another way, and its molecules may never have been made. Each is taken as a monomer, though some, such as BH3 and many of Al's, dimerise. Formulas show which atoms are joined, and no multiple bonds.", "method": {"program": "PySCF 2.15.1, in Gaussian basis sets with density fitting. Elements beyond Kr have scalar-relativistic core potentials, and lighter ones no relativity.", "search": "The learned potential OrbMol-v2 searched each molecule's shapes, conformers and spins. It sought the path from random guesses with the bonds half made, and by drawing the free molecules together, and followed each saddle down on both sides. Isomers of one complex are taken to interconvert freely.", "structures": "The lowest few forms of each molecule and the lowest path's saddles were relaxed in ωB97X-D3(BJ), in def2-TZVP with def2-SVP on C and H. So were that path's intermediates, and the reactants' complex and the deepest one where the potential binds them by over 34 kJ/mol, in one whole spin. That functional also gave the harmonic vibrations (by finite differences), the dipoles, the Mayer bond orders and the Hirshfeld charges, whose free atoms are spherical, spin-restricted Hartree–Fock ones. A structure that is marked as repeated is ωB97X-V's instead, as are its vibrations.", "energies": "Single points on those structures in def2-TZVPD, with no counterpoise correction. ωB97M-V is the main method, and each molecule has the spin that is lowest in it. Open shells are unrestricted, and so is a singlet saddle, pair's complex or molecule with a partly filled d shell, where ωB97X-D3(BJ) finds that lower. Those states were tested for stability only in that functional, from which the others start. The d⁰ molecules of Cr, Ru and Os were tested too, unless a doubt says otherwise, but are taken as open shells only where all four functionals prefer that by 8 kJ/mol or more, since exact exchange favours it. Other singlet molecules are restricted and untested. r²SCAN has no exact exchange, and usually puts barriers too low. Spin–orbit coupling is left out, but for the levels of free O, OH and halogen atoms, which are from separate first-order PBE0 runs in our DFT code.", "thermal_terms": "Ideal gases at 1 bar, of rigid rotors with unscaled harmonic vibrations, each in one conformer. The entropy of modes under about 100 cm⁻¹ is damped by Grimme's formula. All the methods share these terms.", "rates": "Transition-state theory from the free reactants over each saddle, with Eckart's tunnelling. That is in series with their meeting, as hard spheres 5 Å across, and with the products' parting, by detailed balance with such a meeting (or for a single product, with its falling apart at kT/h). They're forward rates, in the limit of high pressure, with any complex in a steady state. An error of 10 kJ/mol changes one eightfold at 300 °C. The shared entropies' error can be tenfold too, and isn't in the spread."}, "known_errors": ["Against measurements on small molecules, ωB97M-V missed three of our five marks. Its reaction enthalpies are off by 7 kJ/mol on average (8%) in 27 cases with no transition metal, which passed, and by 20 (24%) in 14 with one, which missed. Its 16 rates of abstraction are off threefold on average, which passed. Its 12 other rates are off twentyfold, and their changes between like cases by 106%, which missed. The worst are its only two of transition metals: Ti(NMe2)4 with NH3 is ten million times too slow, for no known reason, and Fe(CO)4 with H2, which changes spin, 20,000 times too fast. Its 20 activation energies are off by 7 kJ/mol (42%), which missed. In that order CCSD(T), which lacks that Ti case, is off by 6%, 16%, elevenfold, eightfold and 21%. Four more cases have no calculated rate. Nearly all the rates are of silanes and germanes, and none is of Mo, W, Ru, Rh or Ir, nor of an exchange between centres, a silylation, an addition to an oxo or a transfer of O.", "In 47 random cases with a rate, most of them small, a separate search from other random starts gave one over ten times higher in 1 (2%), by 300,000 times, and over ten times lower in 2.", "DFT refines only the potential's lowest saddle for a stage, unless that fails. "], "molecules": {"Mo(N(CH3)2)4": {"spin": "singlet", "reacting_bonds": ["Mo–N 1.93 Å, order 0.96"], "charges_e": ["Mo +0.64"], "dipole_D": 0.0, "symmetry_number": 4}, "Al(CH3)3": {"spin": "singlet", "reacting_bonds": ["Al–C 1.96 Å, order 1.05"], "dipole_D": 0.01, "symmetry_number": 6}, "Mo(N(CH3)2)3(CH3)": {"spin": "singlet", "other_spins_over_it_kJ_mol": {"triplet": {"ωB97M-V": 3.3, "PW6B95-D3(BJ)": 4.6, "PBE0-D3(BJ)": -3.3, "r²SCAN-D4": -7.7}}, "reacting_bonds": ["Mo–C 2.11 Å, order 1.09"], "charges_e": ["Mo +0.62"], "dipole_D": 1.34, "symmetry_number": 1}, "Al(N(CH3)2)(CH3)2": {"spin": "singlet", "reacting_bonds": ["Al–N 1.78 Å, order 1.14"], "charges_e": ["Al +0.57"], "dipole_D": 0.17, "symmetry_number": 2}}, "reaction_enthalpy_at_298_K_kJ_mol": {"ωB97M-V": 2.8, "PW6B95-D3(BJ)": 4.1, "PBE0-D3(BJ)": 6.8, "r²SCAN-D4": 5.2, "range": "4.0 kJ/mol, of values near zero", "signs": "agree"}, "of_which_zero_point_kJ_mol": 3.2, "reaction_entropy_at_298_K_J_mol_K": 12.3, "ωB97M-V_reaction_free_energy_at_1_bar_kJ_mol": {"100 °C": -2.4, "200 °C": -4.6, "300 °C": -6.8, "400 °C": -9.2}, "paths": [{"whole_spin": "singlet", "tries": 308, "path": "The lowest found. A lower one may exist.", "stages": [{"saddle_between": "the reactants' complex and the products' complex, by descents in DFT", "imaginary_mode_cm-1": "58i", "enthalpy_over_the_free_reactants_at_298_K_kJ_mol": {"ωB97M-V": -3.4, "PW6B95-D3(BJ)": -8.6, "PBE0-D3(BJ)": 2.4, "r²SCAN-D4": 2.1, "range": "11.0 kJ/mol, of values near zero", "signs": "differ"}, "of_which_zero_point_kJ_mol": 8.0, "entropy_at_298_K_J_mol_K": -180.4, "parting": ["Mo–N 4.11 Å, order 0.00", "Al–C 2.61 Å, order 0.18"], "forming": ["Mo–C 2.16 Å, order 0.99", "Al–N 1.80 Å, order 1.05"], "charge_on_the_first_reactants_atoms_e": 0.06, "structure_Å": "Mo 0.00 0.00 0.00; C 0.45 -1.18 -4.34; H 1.14 -1.54 -3.56; H 0.80 -0.19 -4.67; H 0.55 -1.86 -5.22; N -0.91 -1.14 -3.84; C -1.83 -0.54 -4.78; H -1.57 0.52 -4.98; H -1.84 -1.06 -5.76; H -2.86 -0.57 -4.39; C 1.08 1.40 -2.17; H 1.36 1.18 -3.21; H 1.60 2.32 -1.84; H -0.01 1.60 -2.17; N 1.38 0.28 -1.29; C 2.78 -0.09 -1.26; H 2.94 -0.87 -0.50; H 3.43 0.77 -1.01; H 3.11 -0.49 -2.23; C 1.08 -2.19 1.77; H 0.53 -3.12 1.99; H 1.69 -2.36 0.87; H 1.76 -1.99 2.62; N 0.17 -1.07 1.57; C -0.63 -0.80 2.76; H 0.02 -0.57 3.63; H -1.29 0.06 2.58; H -1.26 -1.67 3.02; C -1.10 2.78 0.38; H -0.58 3.64 -0.09; H -1.66 3.18 1.24; H -1.82 2.38 -0.34; N -0.17 1.75 0.79; C 0.83 2.25 1.72; H 1.44 3.05 1.28; H 1.50 1.43 2.03; H 0.35 2.66 2.63; Al -1.45 -2.10 -2.42; C -0.05 -2.96 -1.35; H 0.37 -3.81 -1.90; H 0.81 -2.29 -1.13; H -0.44 -3.35 -0.40; C -3.26 -2.85 -2.53; H -4.03 -2.09 -2.73; H -3.55 -3.37 -1.60; H -3.31 -3.59 -3.34; C -2.04 -0.29 -0.63; H -2.50 -1.30 -0.69; H -2.65 0.19 0.15; H -2.28 0.25 -1.57"}]}], "rates": {"°C": [100, 200, 300, 400], "log10_rate_constant_cm3_per_molecule_and_s": {"ωB97M-V": [-15.3, -15.2, -15.1, -14.9], "PW6B95-D3(BJ)": [-14.6, -14.6, -14.6, -14.5], "PBE0-D3(BJ)": [-16.1, -15.8, -15.6, -15.4], "r²SCAN-D4": [-16.1, -15.8, -15.6, -15.4], "range": [1.5, 1.2, 1.0, 0.9]}, "ωB97M-V_log10_chance_per_collision": [-5.8, -5.7, -5.6, -5.5], "ωB97M-V_limited_at_300_°C_by": "a saddle", "ωB97M-V_tunnelling_factor_at_the_highest_saddle": [1.0, 1.0, 1.0, 1.0]}, "doubts": ["Some of these results are doubtful; see the notes after them."], "notes_on_the_results": {"doubts": ["Mo(N(CH3)2)3(CH3) is lower as a triplet in PBE0-D3(BJ) (3 kJ/mol) and r²SCAN-D4 (8 kJ/mol), but every method's values are for the singlet.", "A complex mixes spins (⟨S²⟩ is 0.39 in ωB97M-V, for 0), so one determinant describes it poorly, and nothing was projected out.", "Its highest saddle lies below the free reactants in electronic energy, where transition-state theory overstates the rate. No barrier was sought on the way into the complex before it."]}, "run_times": ["search over shapes, conformers and spins, with the learned potential OrbMol-v2, 2 runs (32 to 37 atoms): 224 to 236 s each on 16 vCPUs (AMD EPYC).", "ωB97X-D3(BJ) relaxations and vibrations, and single points in four functionals, in PySCF, 2 runs (32 to 37 atoms): 3,579 to 9,004 s each on 16 vCPUs (AMD EPYC).", "search over shapes, conformers and spins, with the learned potential OrbMol-v2, 2 runs (13 to 18 atoms): 26 to 38 s each on 4 vCPUs (AMD EPYC).", "ωB97X-D3(BJ) relaxations and vibrations, and single points in four functionals, in PySCF (13 atoms): 320 s on 4 vCPUs (AMD EPYC).", "ωB97X-D3(BJ) relaxations and vibrations, and single points in four functionals, in PySCF (18 atoms): 494 s on 8 vCPUs (Intel Xeon).", "search for a reaction's path, with the learned potential OrbMol-v2 (50 atoms): 5,378 s on 16 vCPUs (AMD EPYC).", "ωB97X-D3(BJ) saddle search and vibrations, and single points in four functionals, in PySCF (50 atoms): 25,615 s on 32 vCPUs (AMD EPYC).", "ωB97X-D3(BJ) relaxation of a complex, its vibrations, and single points in four functionals, in PySCF, 2 runs (50 atoms): 17,406 to 26,595 s each on 32 vCPUs (AMD EPYC).", "ωB97X-V relaxation of a complex, its vibrations, and single points in four functionals, in PySCF, 2 runs (50 atoms): 26,620 to 47,509 s each on 32 vCPUs (AMD EPYC, Intel Xeon).", "search for a reaction's path, with the learned potential OrbMol-v2 (50 atoms): 2,164 s on 32 vCPUs (Intel Xeon)."]}